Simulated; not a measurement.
{"formula": "Cu2CrS4", "space_group": "I-42m", "property": "Seebeck coefficient against doping and temperature", "of": {"carriers": "holes"}, "method": {"name": "Boltzmann equation at a constant relaxation time, on HSE06's bands with spin–orbit coupling, as our own script fitted them to its levels and r²SCAN's", "program": "The DFT code and BoltzTraP2 26.3.1", "known_error": "In our tests on 16 doped crystals with gaps under 1 eV in r²SCAN, it missed 66 measured coefficients by 20 μV/K in the median, and nine in ten by under 70."}, "notes": ["BoltzTraP2 interpolated the bands from 159 k-points that symmetry leaves distinct, and misses further points near the edges by about 2 meV.", "Each mass is that of one parabolic band with as many holes and the same conductivity or Seebeck coefficient. Those are of the holes alone, and count the undoped crystal's own among them.", "While one sign of carrier conducts, the coefficient depends on how the relaxation time changes with energy, and not on its length. The second set of values has scattering in proportion to the density of states, which in doped crystals missed measurements by more, nearly always falling short, and sometimes had the wrong sign.", "The highest power factor is sought among the dopings of 10¹⁷ to 10²¹ per cm³ that give the coefficient the carriers' own sign, and leave the Fermi level within 0.5 eV of the gap.", "Doping only moves the Fermi level in the static crystal's bands, which is crude at 10²¹ per cm³. Phonon drag and polarons are left out, and whether the crystal can be so doped or so heated isn't calculated.", "The remaining notes are on the crystal's structure and ground state.", "r²SCAN+rVV10 puts Cu's and Ag's filled d levels too high, so such a compound's gap is typically 0.6 to 1.1 eV too narrow, and can close."], "caution": "Some of these results are doubtful; see the notes after them.", "values": {"net_doping_per_cm3": [1e+18, 1e+19, 1e+20, 1e+21], "seebeck_coefficient_microvolt_per_K": {"300 K": [589, 391, 195, 55], "600 K": [666, 468, 272, 103], "900 K": [657, 519, 323, 144]}, "seebeck_coefficient_with_scattering_by_density_of_states_microvolt_per_K": {"300 K": [571, 373, 176, 30], "600 K": [632, 433, 236, 61], "900 K": [639, 472, 275, 89]}, "seebeck_coefficient_by_axis_microvolt_per_K": {"a": {"300 K": [588, 389, 193, 51], "600 K": [662, 464, 268, 98], "900 K": [662, 514, 318, 139]}, "c": {"300 K": [817, 618, 408, 106], "600 K": [817, 618, 412, 164], "900 K": [574, 618, 419, 199]}}, "conductivity_over_relaxation_time_1e18_per_ohm_m_s": {"300 K": [0.032, 0.32, 3.2, 28], "600 K": [0.03, 0.3, 3.0, 27], "900 K": [0.032, 0.28, 2.7, 25]}, "conductivity_over_relaxation_time_by_axis_1e18_per_ohm_m_s": {"a": {"300 K": [0.048, 0.48, 4.7, 39], "600 K": [0.044, 0.44, 4.3, 37], "900 K": [0.045, 0.39, 3.9, 34]}, "c": {"300 K": [0.00061, 0.0062, 0.083, 5.9], "600 K": [0.0027, 0.028, 0.31, 6.3], "900 K": [0.0059, 0.046, 0.48, 6.5]}}, "undoped_seebeck_coefficient_microvolt_per_K": {"600 K": 538, "900 K": 428}, "undoped_seebeck_coefficient_with_scattering_by_density_of_states_microvolt_per_K": {"600 K": 696, "900 K": 577}, "undoped_seebeck_coefficient_by_axis_microvolt_per_K": {"a": {"600 K": 664, "900 K": 491}, "c": {"600 K": -630, "900 K": -134}}, "undoped_conductivity_over_relaxation_time_1e18_per_ohm_m_s": {"600 K": 0.00017, "900 K": 0.013}, "undoped_conductivity_over_relaxation_time_by_axis_1e18_per_ohm_m_s": {"a": {"600 K": 0.00023, "900 K": 0.018}, "c": {"600 K": 4.9e-05, "900 K": 0.004}}, "undoped_carriers_of_each_sign_per_cm3": {"600 K": 4200000000000000.0, "900 K": 3.7e+17}, "fermi_level_below_the_valence_band_top_eV": {"300 K": [-0.12, -0.06, 0.01, 0.16], "600 K": [-0.29, -0.17, -0.04, 0.15], "900 K": [-0.47, -0.3, -0.11, 0.12]}, "conductivity_mass_in_electron_masses": {"300 K": [0.88, 0.88, 0.89, 1.0], "600 K": [0.94, 0.94, 0.95, 1.0], "900 K": [1.0, 1.0, 1.0, 1.1]}, "seebeck_mass_in_electron_masses": {"300 K": [2.1, 2.1, 2.0, 1.8], "600 K": [1.9, 1.9, 1.9, 1.9], "900 K": [1.9, 1.9, 1.9, 1.9]}, "highest_power_factor_over_relaxation_time_1e10_W_per_m_K2_s": {"300 K": 12, "600 K": 31, "900 K": 52}, "doping_at_that_power_factor_per_cm3": {"300 K": 2e+20, "600 K": 5e+20, "900 K": 9e+20}, "seebeck_coefficient_at_that_power_factor_microvolt_per_K": {"300 K": 158, "600 K": 147, "900 K": 149}, "gap_of_these_bands_eV": 1.15}, "structure": {"cell": {"a": 5.217, "c": 9.947}, "sites": [["Cu", "4c", 0, 0.5, 0], ["Cr", "2a", 0, 0, 0], ["S", "8i", 0.2299, 0.2299, 0.1286]], "relaxed_in": "r²SCAN+rVV10", "starting_structure": "a guess, made by putting other elements into another crystal's structure, and relaxing or resizing it with learned potentials"}, "ground_state": {"method": "r²SCAN+rVV10", "program": "dft", "energy_above_hull_meV_per_atom": 146, "magnetic_order": "none"}, "notes_on_the_results": {"notes": ["The bands are r²SCAN's, corrected by a fit to HSE06's own levels at 56 k-points. Near the edges the fit misses a point that is left out of it by about 8 meV, on average.", "The bands have a gap of 1.15 eV, against a gap of 0.39 eV in r²SCAN with spin–orbit coupling.", "Within 0.3 eV of their top, the valence bands have maxima at the zone-boundary point k = (0.5, 0.5, 0) (one valley) and at the zone-boundary point k = (0.5, 0.5, 0) (2 valleys, 0.09 eV lower). Here k is in the reciprocal axes of the conventional cell. Valleys with a barrier of under 15 meV between them count as one.", "The undoped crystal's own electrons and holes change the coefficient by 10 μV/K or more up to 10¹⁸ per cm³ at 900 K, and the second set's often at heavier doping and lower temperature too. Those values hang on the gap, and on giving electrons and holes the same relaxation time.", "The undoped values hang on the gap, and the coefficient above all on the assumption that electrons and holes have the same relaxation time. At 600 K they hold only for a perfect crystal, since a real one's defects can outnumber so few carriers. At 600 K the coefficient can be tens of μV/K off, since the sums count no state over 18 kT from the Fermi level. At 300 K the gap is too wide for the sums to give them.", "The values without an axis are for grains of all orientations side by side. It can conduct under 5% as well along c as it does at best, so the coefficient there is of little use, and a few carriers of the other sign can set it."]}, "run_times": {"this_property": ["r²SCAN single point, 2 runs (7 atoms): 6 s (75 k-points) and 14 s (288 k-points) on 4 vCPUs (AMD EPYC).", "r²SCAN single point with band energies, 2 runs (7 atoms, 200 k-points): 13 s (bands at 8 k-points) and 20 s (bands at 90 k-points) on 4 vCPUs (AMD EPYC).", "r²SCAN+SOC single point with band energies, 3 runs (7 atoms, 128 k-points): from 16 s (bands at 38 k-points) to 23 s (bands at 117 k-points) on 16 vCPUs (Intel Xeon), summing to 55 s.", "r²SCAN+SOC single point with band energies, 3 runs (7 atoms, 128 k-points): from 14 s (bands at 4 k-points) to 38 s (bands at 9 k-points) on 4 vCPUs (Intel Xeon), summing to 67 s.", "Gaussian-process model of a hybrid's correction to the bands, 3 runs: 2 s each on 4 vCPUs (Intel Xeon), summing to 6 s.", "HSE06+SOC single point with band energies, 2 runs (7 atoms, 32 k-points, light settings): 41 s (bands at 20 k-points) and 55 s (bands at 28 k-points) on 16 vCPUs (AMD EPYC).", "BoltzTraP2, band interpolation and Boltzmann transport (7 atoms, 16 bands, 159 irreducible k-points): 7 s on 4 vCPUs (Intel Xeon).", "BoltzTraP2, band interpolation and search for valleys (7 atoms, 16 bands, 159 irreducible k-points): 3 s on 4 vCPUs (Intel Xeon).", "Together these used 49 vCPU-minutes."]}}